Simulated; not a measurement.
{"formula": "Cs4EuBr6", "space_group": "R-3c", "property": "magnetic ground state among collinear orders", "method": {"name": "r²SCAN+rVV10", "program": "dft", "known_error": "On compounds whose moments are Eu's in our tests, it told rightly whether a magnet has a net moment or is an antiferromagnet in 40 of 65, gave a net moment to 25 of the 51 antiferromagnets, and gave moments to all 6 that have no magnetic order. Its competing phases and elements may have used any of our builds. Put on one zero, their energies agreed within 0.13 meV per atom in nine of ten, but about one magnetic run in fifty ended in another state."}, "notes": ["The moments are spins alone, and a site's is that within a sphere whose radius is about 0.4 of its atom's shortest bond.", "r²SCAN can make the volume of a compound of divalent Eu 5% too small.", "r²SCAN puts europium's filled 4f states too high, so the real gap may be much wider than r²SCAN's."], "caution": "Some of these results are doubtful; see the notes after them.", "structure": {"cell": {"a": 13.605, "c": 17.289}, "sites": [["Cs", "6a", 0, 0, 0.25], ["Cs", "18e", 0.3735, 0, 0.25], ["Eu", "6b", 0, 0, 0], ["Br", "36f", 0.0279, 0.1925, 0.3989]], "relaxed_in": "r²SCAN+rVV10", "starting_structure": "a guess, made by putting other elements into another crystal's structure, and relaxing or resizing it with learned potentials"}, "values": {"magnetic_order": "ferromagnetic", "kind_of_order_is_decided_in_this_method": false, "net_moment_μB_per_formula_unit": 7.0, "magnetisation_T": 0.18, "site_moments_μB": {"Eu": 6.9}, "list_of_orders": [{"order": "parallel spins", "energy_meV_per_magnetic_atom": 0}, {"order": "spins opposed in 2/3 of the Eu–Eu pairs at 8.37 Å", "energy_meV_per_magnetic_atom": 0.0}, {"order": "spins opposed in 1/3 of the Eu–Eu pairs at 8.37 Å", "energy_meV_per_magnetic_atom": 0.0}, {"order": "spins opposed in half of the Eu–Eu pairs at 8.37 Å", "energy_meV_per_magnetic_atom": 0.0}, {"order": "spins opposed in all of the Eu–Eu pairs at 8.37 Å", "energy_meV_per_magnetic_atom": 0.1}]}, "ground_state": {"method": "r²SCAN+rVV10", "program": "dft", "energy_above_hull_meV_per_atom": 9}, "notes_on_the_results": {"notes": ["By their coarse meshes of k-points, the list's energies can be several meV off.", "The magnetic order is undecided, since the lowest states are too close to rank with confidence. One of them has opposed spins and no net moment, and the values are for another. The spins lie 8.4 Å or more apart and hardly couple, so they would be paramagnetic at all but the lowest temperatures.", "This is the lowest state found from five collinear starts. The list's distances and energies, per Eu, are from rougher runs with fewer k-points, on the structure relaxed from parallel spins."]}}